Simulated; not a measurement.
{"formula": "Sc2VC2", "space_group": "C2/c", "property": "Bader charges", "method": {"name": "r²SCAN, with Bader's analysis of the density", "program": "our DFT code", "known_error": "In our tests on over 100 crystals, our DFT code's and VASP's mean charges of an element differed by 0.01 e in the median, and by about 0.3 e at most, in perchlorates, where our DFT code's match a calculation with all the electrons."}, "notes": ["Sites are numbered by element in the order of the structure's list, and are given only where an element's atoms differ by 0.05 e or more.", "A Bader charge is not an oxidation state: in a salt it's usually smaller, and in an alloy it also counts how the atoms share the space.", "Our own script averages the atoms' charges, and gives any maximum of the density on a bond between two like atoms of a non-metal or metalloid to those atoms.", "Electrons between the atoms, as in an electride, count as an atom's unless the density has a maximum there."], "values": {"mean_charges_e": {"Sc": 1.51, "V": 1.04, "C": -2.03}, "charges_of_unlike_sites_e": {"Sc1": 1.56, "Sc2": 1.45}, "mean_basin_volumes_Å3": {"Sc": 11.8, "V": 13.4, "C": 15.4}}, "structure": {"cell": {"a": 5.406, "b": 9.756, "c": 5.384, "beta": 107.02}, "sites": [["Sc", "4e", 0, 0.0808, 0.25], ["Sc", "4e", 0, 0.7588, 0.25], ["V", "4e", 0, 0.4536, 0.25], ["C", "8f", 0.223, 0.4207, 0.0002]], "relaxed_in": "r²SCAN", "starting_structure": "a guess, made by putting other elements into another crystal's structure, and relaxing or resizing it with learned potentials"}, "ground_state": {"method": "r²SCAN", "program": "our DFT code", "energy_above_hull_meV_per_atom": 0, "magnetic_order": "none"}, "run_times": {"this_property": ["Our DFT code, r²SCAN single point with Bader charges (10 atoms, 648 k-points): 15 s on 16 vCPUs (AMD EPYC)."]}}